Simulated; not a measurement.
{"material": "Pm-3n W(111) on P6₃/mmc MoTe₂(0001)", "family": "metals on semiconductors and insulators", "design": {"substrate": "MoTe2", "film": "W Pm-3n", "fit": 1}, "method": "One abrupt interface between two stoichiometric slabs in vacuum, at 0 K, with the film strained to the substrate. Indices are on the axes of each space group's standard setting. Each crystal was relaxed beforehand in r²SCAN+rVV10 in VASP. The learned potential PET-MAD ranked its faces and endings, and with D3 chose the arrangement, and but for magnetic metals and some other magnets set the film's thinning and inner displacements and each slab's far face, which DFT holds as they are. r²SCAN+rVV10 in our DFT code (PAW, 480 eV, dipole correction) relaxed up to 6 Å on each side of the interface, and the same atoms of each slab alone, for up to three pairs of endings. The values are those of the pair with the highest work of separation less the cost of its two cuts, which is the potential's less what the bare slabs gain in DFT. Band edges are those of the unstrained bulk crystals in HSE06, plus any spin–orbit shift from r²SCAN in VASP, lined up by the atoms' potentials in each slab's middle, and followed to the interface along any field there.", "check_against_measurements": {"summary": "The barriers were compared with published measurements on 249 pairs, whatever face was measured and with a pair's two barriers related by its measured gap, and were 0.45 eV off for electrons and 0.53 for holes (root mean square), with the largest misses on wide gaps. Their differences between two substrates under one metal beat predicting none, though for electrons only narrowly without the gaps of over 5 eV, but those between two metals on one substrate didn't: they were 0.44 eV off against 0.38, though 70% of those measured at 0.2 eV or more had the right sign. The works were compared with those of 62 pairs, mostly from liquid drops on ceramics or glass and then raised by 28% (the median by which the solid metals' calculated surface energies exceed their liquids' measured surface tensions), and were 0.76 J/m² too high on average, most of all on nitrides, SiC and diamond, and their differences were worse than predicting none (1.04 against 0.54 J/m²). The dipole is unchecked. Where two metals' barriers were calculated to differ by 0.65 eV or more, the measured difference was typically a third of that, so a ranking of metals is the calculation's, and may not hold in real contacts. The 25 electron barriers that were calculated at 0.6 eV or less, with 1.5 eV or more for holes, were 0.5 eV too low on average. About a fifth of the library was added after this comparison: most of its magnets, ordered alloys and semimetals, every crystal of over 24 atoms, and those with Pr, Nd or a noble gas. Eleven electron barriers with those metals, seven of them Cr's, were then 0.77 eV off, or 0.43 without Cr on BN, which was 2.2 eV too low. Three more were stopped unfinished.", "properties": {"electron barrier": {"bar": "missed, with an error in a change of substrate of 0.63 eV, against a bar of 0.40 and 1.31 for predicting no change", "least_change_taken_as_resolved": "0.65 eV"}, "hole barrier": {"bar": "missed, with an error in a change of substrate of 0.80 eV, against a bar of 0.40 and 1.71 for predicting no change", "least_change_taken_as_resolved": "0.8 eV"}}, "failed": {"a barrier's change between two metals on one substrate": "an error of 0.44 eV, against a bar of 0.40 and 0.38 for predicting no change", "work of separation": "an error in a change of 1.04 J/m², against a bar of 0.45 and 0.54 for predicting no change"}}, "known_limit": "Against measurements of liquid metals on crystals with a gap, this method's works of separation did worse than predicting no change. They are those of ideal, clean faces, and can be many times the measured ones, above all on diamond, SiC and nitrides.", "warnings": ["Nothing tests how far the two crystals would react in time, or whether this interface could be grown. Other faces, endings or oxygen contents can give very different values."], "substrate": {"formula": "MoTe2", "space_group": "P6_3/mmc", "lattice_lengths_A": [3.546, 3.546, 14.239], "face": "(0001)", "cells_in_the_ending": 1, "outer_planes_before_relaxing": "Te, Mo at 1.8 Å", "on_the_relaxed_bare_face": "each element's outermost atom lies at a depth of 0.0 Å for Te and 1.8 Å for Mo", "hse06_gap_eV": 1.21, "r2scan_rvv10_gap_without_spin_orbit_coupling_eV": 0.9, "spin_orbit_coupling_included": true, "bare_ionisation_energy_eV": 5.14, "bare_electron_affinity_eV": 3.93}, "film": {"formula": "W", "space_group": "Pm-3n", "lattice_lengths_A": [5.037, 5.037, 5.037], "face": "(111)", "cells_in_the_ending": 1, "outer_planes_before_relaxing": "W, W₃ at 0.7 Å, W at 1.5 Å, W₃ at 2.2 Å", "note": "The lattice lengths are the unstrained crystal's, and the bare levels the strained film's.", "bare_work_function_eV": 4.38}, "fit": "1 cell of W(111) on 4 of MoTe₂(0001), with [01-1] along [11-20], in 43.6 Å² and 80 atoms; the film is strained by −0.4% and −0.4% in the plane and +0.5% along its normal", "values": {"electron_barrier_eV": 0.52, "hole_barrier_eV": 0.69, "work_of_separation_J_per_m2": 2.08, "shortest_distance_across_A": 2.74, "interface_dipole_eV": -0.07}, "standard_errors": {}, "definitions": {"electron_barrier_eV": "The substrate's conduction edge less the Fermi level.", "hole_barrier_eV": "The Fermi level less the substrate's valence edge.", "work_of_separation_J_per_m2": "The energy to part the interface into two relaxed slabs, with the film still strained.", "shortest_distance_across_A": "The shortest distance between an atom of the substrate and one of the film.", "interface_dipole_eV": "How far joining raises the film's levels against the substrate's, from where a common vacuum level puts them."}, "search": ["the learned potential PET-MAD, with D3's dispersion, relaxed 32 placings of 2 pairs of endings, and has a work of separation of 2.02 J/m² for this one", "MoTe₂ ends, before relaxing and in one cell of its face, in Te, Mo at 1.8 Å", "W ends, before relaxing and in one cell of its face, in W, W₃ at 0.7 Å, W at 1.5 Å, W₃ at 2.2 Å"], "other_endings": ["in the same DFT with W ending in W₃, W at 0.7 Å, W₃ at 1.5 Å, W at 2.2 Å, which ranks 0.33 J/m² behind: electron barrier 0.28 eV, hole barrier 0.93 eV, dipole +0.29 eV and work of separation 1.75 J/m², with a bare work function of 4.50 eV for W and W–Te nearest across (its joined cell's furthest atom, of W, moved 0.30 Å)"], "bonding": "shortest distance across 2.74 Å (W–Te, the film's atom first); contacts within 1.17 times their covalent radii and 0.7 Å of both atoms' shortest: W–Te 23.0 per nm² at 2.74–3.39 Å, W–Mo 2.3 per nm² at 3.45 Å", "structure": {"cell_A": [[7.092, 0.0, 0.0], [-3.546, 6.142, 0.0], [0.0, 0.0, 50.4]], "symbols": "Te Mo Te Te Mo Te Te Mo Te Te Mo Te Te Mo Te Te Mo Te Te Mo Te Te Mo Te Te Mo Te Te Mo Te Te Mo Te Te Mo Te Te Mo Te Te Mo Te Te Mo Te Te Mo Te W W W W W W W W W W W W W W W W W W W W W W W W W W W W W W W W", "substrate_atoms": 48, "positions_from_the_learned_potential_A": [[1.77, 1.02, 6.58], [-0.01, 2.05, 8.37], [1.77, 1.02, 10.16], [0.0, 2.05, 13.64], [1.77, 1.02, 15.44], [0.0, 2.05, 17.23], [1.77, 1.02, 20.76], [0.0, 2.05, 22.56], [1.77, 1.02, 24.35], [-0.03, 2.05, 27.95], [1.78, 1.02, 29.68], [-0.09, 2.08, 31.34], [-0.0, 4.09, 6.58], [-1.78, 5.12, 8.37], [-0.01, 4.09, 10.16], [-1.77, 5.12, 13.64], [0.0, 4.09, 15.44], [-1.77, 5.12, 17.23], [0.0, 4.09, 20.76], [-1.77, 5.12, 22.56], [0.0, 4.09, 24.35], [-1.77, 5.08, 27.95], [0.26, 4.24, 29.67], [-1.76, 5.02, 31.35], [5.31, 1.02, 6.58], [3.54, 2.05, 8.37], [5.31, 1.02, 10.16], [3.55, 2.05, 13.64], [5.32, 1.02, 15.44], [3.55, 2.05, 17.23], [5.32, 1.02, 20.76], [3.55, 2.05, 22.56], [5.32, 1.02, 24.35], [3.57, 2.06, 27.95], [5.3, 0.72, 29.66], [3.62, 2.1, 31.35], [3.54, 4.09, 6.58], [1.77, 5.12, 8.37], [3.54, 4.09, 10.16], [1.77, 5.12, 13.64], [3.55, 4.09, 15.44], [1.77, 5.12, 17.23], [3.55, 4.09, 20.76], [1.77, 5.12, 22.56], [3.55, 4.09, 24.35], [1.77, 5.11, 27.63], [3.29, 4.25, 29.66], [1.77, 5.12, 31.77], [0.12, 0.75, 43.82], [-0.72, 5.88, 43.82], [2.36, 2.59, 43.81], [1.76, 5.12, 43.31], [-0.05, 3.0, 42.58], [-2.59, 4.6, 42.58], [4.39, 1.61, 42.57], [1.76, 1.02, 41.74], [0.02, 5.08, 41.08], [2.66, 3.63, 41.08], [6.15, 0.5, 41.08], [5.31, 3.07, 40.37], [3.54, 1.02, 39.65], [0.87, 2.55, 39.65], [-2.67, 5.62, 39.65], [1.76, 5.11, 38.9], [3.53, 3.06, 38.17], [6.19, 1.53, 38.17], [-0.9, 4.6, 38.17], [1.76, 1.02, 37.45], [3.52, 5.12, 36.73], [4.42, 0.49, 36.73], [0.89, 3.59, 36.73], [5.31, 3.07, 36.01], [0.0, 1.05, 35.25], [-0.94, 5.62, 35.25], [2.68, 2.52, 35.25], [1.76, 5.11, 34.49], [-0.02, 3.15, 33.9], [4.35, 4.55, 33.9], [4.5, 1.49, 33.9], [1.76, 1.02, 33.16]], "relaxed_positions_A": [[1.77, 1.02, 6.58], [-0.01, 2.05, 8.37], [1.77, 1.02, 10.16], [0.0, 2.05, 13.64], [1.77, 1.02, 15.44], [0.0, 2.05, 17.23], [1.77, 1.02, 20.76], [0.0, 2.05, 22.56], [1.77, 1.02, 24.35], [-0.04, 2.08, 27.97], [1.77, 1.02, 29.68], [-0.09, 2.1, 31.36], [-0.0, 4.09, 6.58], [-1.78, 5.12, 8.37], [-0.01, 4.09, 10.16], [-1.77, 5.12, 13.64], [0.0, 4.09, 15.44], [-1.77, 5.12, 17.23], [0.0, 4.09, 20.76], [-1.77, 5.12, 22.56], [0.0, 4.09, 24.35], [-1.8, 5.06, 27.97], [0.28, 4.27, 29.68], [-1.79, 5.01, 31.35], [5.31, 1.02, 6.58], [3.54, 2.05, 8.37], [5.31, 1.02, 10.16], [3.55, 2.05, 13.64], [5.32, 1.02, 15.44], [3.55, 2.05, 17.23], [5.32, 1.02, 20.76], [3.55, 2.05, 22.56], [5.32, 1.02, 24.35], [3.59, 2.05, 27.97], [5.34, 0.68, 29.68], [3.63, 2.09, 31.36], [3.54, 4.09, 6.58], [1.77, 5.12, 8.37], [3.54, 4.09, 10.16], [1.77, 5.12, 13.64], [3.55, 4.09, 15.44], [1.77, 5.12, 17.23], [3.55, 4.09, 20.76], [1.77, 5.12, 22.56], [3.55, 4.09, 24.35], [1.77, 5.11, 27.61], [3.23, 4.24, 29.68], [1.77, 5.11, 31.81], [0.12, 0.75, 43.83], [-0.72, 5.88, 43.84], [2.37, 2.59, 43.83], [1.77, 5.12, 43.33], [-0.05, 3.0, 42.59], [-2.58, 4.6, 42.6], [4.4, 1.61, 42.59], [1.77, 1.02, 41.76], [0.02, 5.08, 41.1], [2.67, 3.63, 41.1], [6.15, 0.5, 41.1], [5.31, 3.07, 40.39], [3.54, 1.02, 39.67], [0.88, 2.55, 39.67], [-2.66, 5.62, 39.67], [1.77, 5.11, 38.92], [3.55, 3.05, 38.18], [6.21, 1.55, 38.18], [-0.91, 4.6, 38.18], [1.77, 1.02, 37.45], [3.52, 5.12, 36.75], [4.43, 0.49, 36.74], [0.9, 3.59, 36.74], [5.31, 3.07, 36.01], [0.02, 1.05, 35.25], [-0.93, 5.64, 35.24], [2.66, 2.52, 35.24], [1.77, 5.12, 34.55], [0.0, 3.14, 33.91], [4.36, 4.58, 33.92], [4.49, 1.49, 33.92], [1.76, 1.02, 33.14]], "largest_force_eV_per_A": 0.018}, "run_times": ["structure search with the learned potential PET-MAD and D3 (80 atoms): 146 s on 16 vCPUs (AMD EPYC).", "r²SCAN+rVV10 potentials and edges of a bulk crystal in our DFT code (6 atoms): 4 s on 16 vCPUs (AMD EPYC).", "HSE06 band edges of a bulk crystal in our DFT code (6 atoms): 31 s on 16 vCPUs (Intel Xeon).", "r²SCAN+rVV10 relaxation of a slab in our DFT code, 5 runs (32 to 80 atoms): 53 to 1,081 s each on 16 vCPUs (AMD EPYC, Intel Xeon).", "r²SCAN+rVV10 single point of a slab in our DFT code, 5 runs (32 to 80 atoms): 37 to 237 s each on 16 vCPUs (AMD EPYC, Intel Xeon)."]}